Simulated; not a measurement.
{"material": "P6₃/mmc Cd(0001) on P-1 CaGe₂O₅(10-1)", "family": "metals on semiconductors and insulators", "design": {"substrate": "CaGe2O5", "film": "Cd", "fit": 1}, "method": "One abrupt interface between two stoichiometric slabs in vacuum, at 0 K, with the film strained to the substrate. Indices are on the axes of each space group's standard setting. Each crystal was relaxed beforehand in r²SCAN+rVV10 in VASP. The learned potential PET-MAD ranked its faces and endings, and with D3 chose the arrangement, and but for magnetic metals and some other magnets set the film's thinning and inner displacements and each slab's far face, which DFT holds as they are. r²SCAN+rVV10 in our DFT code (PAW, 480 eV, dipole correction) relaxed up to 6 Å on each side of the interface, and the same atoms of each slab alone, for up to three pairs of endings. The values are those of the pair with the highest work of separation less the cost of its two cuts, which is the potential's less what the bare slabs gain in DFT. Band edges are those of the unstrained bulk crystals in HSE06, plus any spin–orbit shift from r²SCAN in VASP, lined up by the atoms' potentials in each slab's middle, and followed to the interface along any field there.", "check_against_measurements": {"summary": "The barriers were compared with published measurements on 249 pairs, whatever face was measured and with a pair's two barriers related by its measured gap, and were 0.45 eV off for electrons and 0.53 for holes (root mean square), with the largest misses on wide gaps. Their differences between two substrates under one metal beat predicting none, though for electrons only narrowly without the gaps of over 5 eV, but those between two metals on one substrate didn't: they were 0.44 eV off against 0.38, though 70% of those measured at 0.2 eV or more had the right sign. The works were compared with those of 62 pairs, mostly from liquid drops on ceramics or glass and then raised by 28% (the median by which the solid metals' calculated surface energies exceed their liquids' measured surface tensions), and were 0.76 J/m² too high on average, most of all on nitrides, SiC and diamond, and their differences were worse than predicting none (1.04 against 0.54 J/m²). The dipole is unchecked. Where two metals' barriers were calculated to differ by 0.65 eV or more, the measured difference was typically a third of that, so a ranking of metals is the calculation's, and may not hold in real contacts. The 25 electron barriers that were calculated at 0.6 eV or less, with 1.5 eV or more for holes, were 0.5 eV too low on average. About a fifth of the library was added after this comparison: most of its magnets, ordered alloys and semimetals, every crystal of over 24 atoms, and those with Pr, Nd or a noble gas. Eleven electron barriers with those metals, seven of them Cr's, were then 0.77 eV off, or 0.43 without Cr on BN, which was 2.2 eV too low. Three more were stopped unfinished.", "properties": {"electron barrier": {"bar": "missed, with an error in a change of substrate of 0.63 eV, against a bar of 0.40 and 1.31 for predicting no change", "least_change_taken_as_resolved": "0.65 eV"}, "hole barrier": {"bar": "missed, with an error in a change of substrate of 0.80 eV, against a bar of 0.40 and 1.71 for predicting no change", "least_change_taken_as_resolved": "0.8 eV"}}, "failed": {"a barrier's change between two metals on one substrate": "an error of 0.44 eV, against a bar of 0.40 and 0.38 for predicting no change", "work of separation": "an error in a change of 1.04 J/m², against a bar of 0.45 and 0.54 for predicting no change"}}, "known_limit": "Against measurements of liquid metals on crystals with a gap, this method's works of separation did worse than predicting no change. They are those of ideal, clean faces, and can be many times the measured ones, above all on diamond, SiC and nitrides.", "warnings": ["Nothing tests how far the two crystals would react in time, or whether this interface could be grown. Other faces, endings or oxygen contents can give very different values."], "substrate": {"formula": "CaGe2O5", "space_group": "P-1", "lattice_lengths_A": [5.413, 5.526, 6.858], "face": "(10-1)", "cells_in_the_ending": 1, "outer_planes_before_relaxing": "O₃, Ge at 0.7 Å, Ge at 1.0 Å, Ge at 1.3 Å", "on_the_relaxed_bare_face": "each element's outermost atom lies at a depth of 0.0 Å for O, 0.6 Å for Ge and 2.7 Å for Ca", "hse06_gap_eV": 4.67, "r2scan_rvv10_gap_without_spin_orbit_coupling_eV": 3.48, "spin_orbit_coupling_included": true, "bare_ionisation_energy_eV": 9.07, "bare_electron_affinity_eV": 4.4}, "film": {"formula": "Cd", "space_group": "P6_3/mmc", "lattice_lengths_A": [2.981, 2.981, 5.549], "face": "(0001)", "cells_in_the_ending": 1, "outer_planes_before_relaxing": "Cd, Cd at 2.8 Å", "note": "The lattice lengths are the unstrained crystal's, and the bare levels the strained film's.", "bare_work_function_eV": 3.81}, "fit": "10 cells of Cd(0001) on 2 of CaGe₂O₅(10-1), with [14-50] along [101], in 78.1 Å² and 178 atoms; the film is strained by +2.9% and −1.3% in the plane and −2.0% along its normal", "values": {"electron_barrier_eV": 2.09, "hole_barrier_eV": 2.58, "work_of_separation_J_per_m2": 0.95, "shortest_distance_across_A": 2.22, "interface_dipole_eV": -2.69}, "standard_errors": {}, "definitions": {"electron_barrier_eV": "The substrate's conduction edge less the Fermi level.", "hole_barrier_eV": "The Fermi level less the substrate's valence edge.", "work_of_separation_J_per_m2": "The energy to part the interface into two relaxed slabs, with the film still strained.", "shortest_distance_across_A": "The shortest distance between an atom of the substrate and one of the film.", "interface_dipole_eV": "How far joining raises the film's levels against the substrate's, from where a common vacuum level puts them."}, "search": ["the learned potential PET-MAD, with D3's dispersion, relaxed 32 placings of 2 pairs of endings, and has a work of separation of 0.93 J/m² for this one", "CaGe₂O₅ ends, before relaxing and in one cell of its face, in O₃, Ge at 0.7 Å, Ge at 1.0 Å, Ge at 1.3 Å", "Cd ends, before relaxing and in one cell of its face, in Cd, Cd at 2.8 Å"], "other_endings": ["in the same DFT with CaGe₂O₅ ending in O₂, Ca at 0.4 Å, Ge at 0.9 Å, Ca at 1.4 Å, which ranks 0.21 J/m² behind: electron barrier 0.41 eV, hole barrier 4.26 eV, dipole +1.31 eV and work of separation 0.74 J/m², with a bare ionisation energy of 6.76 eV for CaGe₂O₅ and Cd–O nearest across (its joined cell's furthest atom, of Cd, moved 0.67 Å; less sure, for charge in r²SCAN's own bands and a rearranged bare slab)"], "bonding": "shortest distance across 2.22 Å (Cd–O, the film's atom first); contacts within 1.17 times their covalent radii and 0.7 Å of both atoms' shortest: Cd–O 7.7 per nm² at 2.22–2.42 Å, Cd–Ge 2.6 per nm² at 2.67–2.74 Å", "structure": {"cell_A": [[-3.35, 7.068, 0.0], [-7.701, -7.068, 0.0], [0.0, 0.0, 44.8]], "symbols": "O O Ca Ge Ca O O O O O Ge Ge Ge O O O O O Ca Ge Ca O O O O O Ge Ge Ge O O O O O Ca Ge Ca O O O O O Ge Ge Ge O O O O O Ca Ge Ca O O O O O Ge Ge Ge O O O O O Ca Ge Ca O O O O O Ge Ge Ge O O O O O Ca Ge Ca O O O O O Ge Ge Ge O O O O O Ca Ge Ca O O O O O Ge Ge Ge O O O O O Ca Ge Ca O O O O O Ge Ge Ge O O O Cd Cd Cd Cd Cd Cd Cd Cd Cd Cd Cd Cd Cd Cd Cd Cd Cd Cd Cd Cd Cd Cd Cd Cd Cd Cd Cd Cd Cd Cd Cd Cd Cd Cd Cd Cd Cd Cd Cd Cd Cd Cd Cd Cd Cd Cd Cd Cd Cd Cd", "substrate_atoms": 128, "positions_from_the_learned_potential_A": [[-4.75, 1.97, 6.78], [-2.31, 0.74, 6.98], [-7.86, -3.15, 7.3], [-3.27, 1.95, 7.76], [-0.4, 0.46, 8.0], [-3.79, 3.63, 8.38], [-1.37, 2.58, 8.55], [-7.31, -1.34, 8.91], [-3.69, 1.09, 9.35], [-10.14, -1.43, 9.02], [-8.74, -0.6, 9.64], [-3.82, 4.63, 9.92], [-8.88, -4.34, 10.27], [-7.42, -3.46, 10.73], [-0.85, 1.1, 10.84], [-2.58, 3.53, 10.92], [-8.57, -0.53, 11.38], [-5.97, -1.4, 11.41], [-4.12, 1.79, 11.75], [-6.93, -0.1, 12.26], [-9.74, -1.99, 12.76], [-2.34, 1.23, 13.08], [-5.27, 0.26, 13.15], [-3.53, 3.4, 13.59], [-7.52, -1.28, 13.72], [-8.55, -3.83, 13.73], [-7.15, -2.92, 14.25], [-2.29, 2.27, 14.57], [-5.13, 0.4, 14.89], [-3.73, 1.3, 15.41], [-10.28, -1.25, 15.42], [-1.04, 1.14, 15.55], [-7.01, -2.79, 15.99], [-2.24, 3.32, 16.06], [-8.07, -0.54, 16.38], [-3.17, 4.64, 16.88], [-8.15, -4.31, 17.39], [-6.28, -1.1, 17.7], [-9.21, -2.06, 17.77], [-1.95, 1.08, 18.22], [-3.76, 3.47, 18.34], [-4.79, 0.92, 18.36], [-3.39, 1.82, 18.87], [-6.23, -0.05, 19.2], [-9.08, -1.92, 19.52], [-7.68, -1.0, 20.04], [-8.7, -3.54, 20.1], [-2.82, 5.89, 20.19], [-3.26, 1.94, 20.61], [-0.6, 1.04, 20.66], [-6.54, -2.83, 21.02], [-1.61, 2.25, 21.53], [-4.44, 0.48, 22.15], [-2.56, 3.65, 22.27], [-7.64, -4.35, 22.55], [-3.75, 5.95, 23.12], [-2.2, 1.08, 22.85], [-8.86, -1.25, 23.19], [-7.37, -0.34, 23.84], [-2.51, 4.68, 23.69], [-7.51, -4.0, 24.27], [-3.93, 3.9, 24.71], [-5.03, 1.26, 24.54], [-9.01, -3.22, 24.87], [-6.92, -5.09, 6.78], [-7.83, 0.74, 6.98], [-5.68, 3.92, 7.3], [-8.79, 1.95, 7.76], [-5.93, 0.46, 8.0], [-5.97, -3.44, 8.38], [-6.9, 2.58, 8.55], [-1.78, -1.34, 8.91], [-9.22, 1.09, 9.35], [-4.61, -1.43, 9.02], [-3.21, -0.6, 9.64], [-6.0, -2.44, 9.92], [-6.7, 2.73, 10.27], [-5.25, 3.61, 10.73], [-6.38, 1.1, 10.84], [-4.76, -3.53, 10.92], [-3.04, -0.53, 11.38], [-3.8, 5.67, 11.41], [-6.29, -5.28, 11.75], [-1.41, -0.1, 12.26], [-4.21, -1.99, 12.76], [-7.87, 1.23, 13.08], [-7.44, -6.81, 13.15], [-5.71, -3.67, 13.59], [-2.0, -1.28, 13.72], [-6.38, 3.24, 13.73], [-4.97, 4.15, 14.25], [-7.81, 2.27, 14.57], [-7.31, -6.67, 14.89], [-9.25, 1.3, 15.41], [-4.76, -1.25, 15.42], [-6.57, 1.14, 15.55], [-4.83, 4.28, 15.99], [-4.41, -3.75, 16.06], [-2.54, -0.54, 16.38], [-5.35, -2.42, 16.88], [-5.98, 2.76, 17.39], [-4.1, 5.97, 17.7], [-3.68, -2.06, 17.77], [-7.47, 1.08, 18.22], [-5.94, -3.6, 18.34], [-6.97, -6.15, 18.36], [-8.91, 1.82, 18.87], [-0.7, -0.05, 19.2], [-3.56, -1.92, 19.51], [-2.14, -1.02, 20.03], [-6.53, 3.5, 20.02], [-5.0, -1.19, 20.19], [-8.79, 1.97, 20.61], [-6.12, 1.02, 20.66], [-4.32, 4.18, 20.89], [-7.12, 2.28, 21.48], [-9.91, 0.46, 22.02], [-4.7, -3.39, 22.23], [-5.48, 2.84, 22.37], [-5.97, -1.22, 23.0], [-7.71, 1.12, 22.84], [-3.38, -1.23, 23.38], [-1.86, -0.33, 23.94], [-4.67, -2.46, 23.7], [-5.31, 2.92, 24.12], [-6.04, -3.11, 24.77], [-7.46, -5.44, 25.25], [-6.8, 3.61, 24.81], [-6.84, 2.64, 38.02], [-5.21, -3.9, 35.25], [-6.84, 2.67, 32.57], [-5.19, -3.87, 29.85], [-6.88, 2.77, 27.03], [-4.73, 0.52, 38.02], [-6.45, 1.05, 35.25], [-4.73, 0.55, 32.57], [-6.43, 1.03, 29.54], [-4.71, 0.59, 26.62], [-7.71, -0.19, 38.02], [-9.43, 0.34, 35.25], [-7.71, -0.16, 32.57], [-9.38, 0.38, 29.94], [-7.74, -0.09, 26.47], [-2.99, 6.17, 38.02], [-1.36, -0.36, 35.25], [-2.99, 6.2, 32.57], [-1.4, -0.36, 29.93], [-3.02, 6.26, 27.45], [-2.62, -1.6, 38.02], [-4.34, -1.07, 35.25], [-2.62, -1.57, 32.57], [-4.35, -1.05, 29.93], [-2.6, -1.46, 27.2], [-5.6, -2.31, 38.02], [-7.32, -1.78, 35.25], [-5.6, -2.28, 32.57], [-7.32, -1.74, 29.88], [-5.67, -2.13, 27.14], [-8.58, -3.02, 38.02], [-2.6, 4.58, 35.25], [-8.58, -2.99, 32.57], [-2.59, 4.55, 29.98], [-8.62, -2.83, 27.27], [-3.86, 3.35, 38.02], [-5.58, 3.88, 35.25], [-3.86, 3.38, 32.57], [-5.57, 3.85, 29.81], [-3.76, 3.39, 27.06], [-6.47, -5.14, 38.02], [-8.19, -4.61, 35.25], [-6.47, -5.11, 32.57], [-8.21, -4.66, 29.64], [-6.33, -5.1, 27.18], [-1.75, 1.23, 38.02], [-3.47, 1.76, 35.25], [-1.75, 1.26, 32.57], [-3.47, 1.73, 29.72], [-1.81, 1.23, 26.2]], "relaxed_positions_A": [[-4.75, 1.97, 6.78], [-2.31, 0.74, 6.98], [-7.86, -3.15, 7.3], [-3.27, 1.95, 7.76], [-0.4, 0.46, 8.0], [-3.79, 3.63, 8.38], [-1.37, 2.58, 8.55], [-7.31, -1.34, 8.91], [-3.69, 1.09, 9.35], [-10.14, -1.43, 9.02], [-8.74, -0.6, 9.64], [-3.82, 4.63, 9.92], [-8.88, -4.34, 10.27], [-7.42, -3.46, 10.73], [-0.85, 1.1, 10.84], [-2.58, 3.53, 10.92], [-8.57, -0.53, 11.38], [-5.97, -1.4, 11.41], [-4.12, 1.79, 11.75], [-6.93, -0.1, 12.26], [-9.74, -1.99, 12.76], [-2.34, 1.23, 13.08], [-5.27, 0.26, 13.15], [-3.53, 3.4, 13.59], [-7.52, -1.28, 13.72], [-8.55, -3.83, 13.73], [-7.15, -2.92, 14.25], [-2.29, 2.27, 14.57], [-5.13, 0.4, 14.89], [-3.73, 1.3, 15.41], [-10.28, -1.25, 15.42], [-1.04, 1.14, 15.55], [-7.01, -2.79, 15.99], [-2.24, 3.32, 16.06], [-8.07, -0.54, 16.38], [-3.17, 4.64, 16.88], [-8.15, -4.31, 17.39], [-6.28, -1.1, 17.7], [-9.21, -2.06, 17.77], [-1.95, 1.08, 18.22], [-3.76, 3.47, 18.34], [-4.79, 0.92, 18.36], [-3.39, 1.82, 18.87], [-6.23, -0.05, 19.2], [-9.08, -1.92, 19.52], [-7.68, -1.0, 20.03], [-8.71, -3.55, 20.08], [-2.82, 5.89, 20.19], [-3.26, 1.95, 20.61], [-0.6, 1.04, 20.66], [-6.54, -2.84, 21.0], [-1.61, 2.26, 21.52], [-4.45, 0.49, 22.15], [-2.55, 3.67, 22.26], [-7.64, -4.32, 22.52], [-3.76, 5.95, 23.09], [-2.2, 1.09, 22.85], [-8.87, -1.23, 23.21], [-7.36, -0.33, 23.85], [-2.51, 4.68, 23.68], [-7.52, -4.0, 24.24], [-3.93, 3.92, 24.71], [-5.04, 1.27, 24.5], [-9.02, -3.23, 24.87], [-6.92, -5.09, 6.78], [-7.83, 0.74, 6.98], [-5.68, 3.92, 7.3], [-8.79, 1.95, 7.76], [-5.93, 0.46, 8.0], [-5.97, -3.44, 8.38], [-6.9, 2.58, 8.55], [-1.78, -1.34, 8.91], [-9.22, 1.09, 9.35], [-4.61, -1.43, 9.02], [-3.21, -0.6, 9.64], [-6.0, -2.44, 9.92], [-6.7, 2.73, 10.27], [-5.25, 3.61, 10.73], [-6.38, 1.1, 10.84], [-4.76, -3.53, 10.92], [-3.04, -0.53, 11.38], [-3.8, 5.67, 11.41], [-6.29, -5.28, 11.75], [-1.41, -0.1, 12.26], [-4.21, -1.99, 12.76], [-7.87, 1.23, 13.08], [-7.44, -6.81, 13.15], [-5.71, -3.67, 13.59], [-2.0, -1.28, 13.72], [-6.38, 3.24, 13.73], [-4.97, 4.15, 14.25], [-7.81, 2.27, 14.57], [-7.31, -6.67, 14.89], [-9.25, 1.3, 15.41], [-4.76, -1.25, 15.42], [-6.57, 1.14, 15.55], [-4.83, 4.28, 15.99], [-4.41, -3.75, 16.06], [-2.54, -0.54, 16.38], [-5.35, -2.42, 16.88], [-5.98, 2.76, 17.39], [-4.1, 5.97, 17.7], [-3.68, -2.06, 17.77], [-7.47, 1.08, 18.22], [-5.94, -3.6, 18.34], [-6.97, -6.15, 18.36], [-8.91, 1.82, 18.87], [-0.7, -0.05, 19.2], [-3.57, -1.91, 19.51], [-2.14, -1.02, 20.03], [-6.54, 3.5, 20.01], [-5.0, -1.18, 20.2], [-8.79, 1.97, 20.61], [-6.13, 1.03, 20.66], [-4.32, 4.18, 20.88], [-7.12, 2.29, 21.48], [-9.91, 0.47, 22.02], [-4.71, -3.39, 22.23], [-5.49, 2.86, 22.36], [-5.98, -1.22, 23.01], [-7.71, 1.12, 22.84], [-3.38, -1.23, 23.35], [-1.86, -0.32, 23.92], [-4.67, -2.45, 23.7], [-5.31, 2.94, 24.11], [-6.05, -3.12, 24.76], [-7.46, -5.46, 25.18], [-6.8, 3.64, 24.8], [-6.81, 2.62, 38.14], [-5.19, -3.92, 35.36], [-6.82, 2.65, 32.69], [-5.19, -3.96, 29.95], [-6.87, 2.77, 27.02], [-4.7, 0.5, 38.14], [-6.43, 1.03, 35.36], [-4.71, 0.53, 32.69], [-6.42, 0.93, 29.47], [-4.67, 0.62, 26.59], [-7.68, -0.2, 38.14], [-9.41, 0.33, 35.36], [-7.69, -0.17, 32.69], [-9.36, 0.31, 30.06], [-7.63, -0.08, 26.49], [-2.96, 6.16, 38.14], [-1.33, -0.38, 35.36], [-2.97, 6.19, 32.69], [-1.38, -0.43, 30.01], [-3.01, 6.29, 27.51], [-2.59, -1.62, 38.14], [-4.32, -1.09, 35.36], [-2.6, -1.59, 32.69], [-4.35, -1.12, 30.02], [-2.64, -1.48, 27.26], [-5.57, -2.32, 38.14], [-7.3, -1.79, 35.36], [-5.58, -2.3, 32.69], [-7.31, -1.85, 29.96], [-5.64, -2.16, 27.12], [-8.55, -3.03, 38.14], [-2.57, 4.57, 35.36], [-8.56, -3.0, 32.69], [-2.55, 4.46, 30.02], [-8.61, -2.78, 27.21], [-3.83, 3.33, 38.14], [-5.56, 3.86, 35.36], [-3.84, 3.36, 32.69], [-5.58, 3.77, 29.88], [-3.77, 3.4, 27.05], [-6.44, -5.15, 38.14], [-8.17, -4.62, 35.36], [-6.45, -5.12, 32.69], [-8.22, -4.78, 29.4], [-6.28, -5.13, 27.09], [-1.72, 1.21, 38.14], [-3.45, 1.74, 35.36], [-1.73, 1.24, 32.69], [-3.48, 1.67, 29.86], [-1.76, 1.15, 26.22]], "largest_force_eV_per_A": 0.065}, "run_times": ["structure search with the learned potential PET-MAD and D3 (178 atoms): 559 s on 16 vCPUs (AMD EPYC).", "r²SCAN+rVV10 potentials and edges of a bulk crystal in our DFT code (16 atoms): 7 s on 16 vCPUs (AMD EPYC).", "HSE06 band edges of a bulk crystal in our DFT code (16 atoms): 16 s on 16 vCPUs (AMD EPYC).", "r²SCAN+rVV10 relaxation of a slab in our DFT code, 5 runs (50 to 178 atoms): 52 to 875 s each on 16 vCPUs (Intel Xeon).", "r²SCAN+rVV10 single point of a slab in our DFT code, 2 runs (178 atoms): 364 to 666 s each on 60 vCPUs (Intel Xeon).", "r²SCAN+rVV10 single point of a slab in our DFT code, 3 runs (50 to 128 atoms): 175 to 345 s each on 16 vCPUs (Intel Xeon)."]}